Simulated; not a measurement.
{"formula": "LaRuGa", "space_group": "Pnma", "property": "orbital make-up of the electronic states", "method": {"name": "r²SCAN, with Löwdin's projections of the states", "program": "our DFT code", "known_error": "In our tests on 61 crystals, our DFT code and VASP agreed within 0.05 eV on a centre and 1 point on a share nine times in ten, but another choice of orbitals often changes a share by 10 to 60% of itself, and typically moves a centre by 0.1 eV, or by 0.3 for an early metal's d and 0.7 for a metal's p."}, "notes": ["Our DFT code projects the states on free atoms' orbitals, made orthogonal by Löwdin's method, and our own script averages over energy, so counts and shares are approximate.", "A shell's centre is the mean energy of the middle 80% of its filled states, over all its element's atoms, and its marks are the means around their 10% and 90% points. Its count includes its share of the bonds, so a formally empty shell has one too.", "Energies are from the Fermi level, and states are counted down to −12 eV, or −17 for La 5d, Ga 4s and Ga 4p. A shell may have gaps between its marks, so its centre is a mean and needn't be a level. Weight in a distant band can pull a mark far out, and the centre too.", "Densities of states are of both spins, and are converged to about 5%, except beside narrow peaks and in dips. Those at the Fermi level are averaged over about 0.1 eV, so beside a steep edge they take in its tail.", "The rest of the states lies in shells that aren't named, such as most elements' outer s, or in no orbital, as between the atoms. Most metals' empty p shells aren't projected on, so their neighbours' counts and shares take in part of that weight.", "The d shell of La is wide enough to take in part of the neighbours' states, so its weight in the filled states and at the Fermi level can be too high.", "The f shell of La is empty in the free atom, so its count is mixed in from other states, and its weight in the filled states and at the Fermi level depends much on the projection."], "caution": "The crystal's structure or ground state is in some doubt; see the notes after the results.", "values": {"filled_shells": {"La 5d": {"electrons_per_atom": 2.2, "centre_eV": -2.37, "lower_mark_eV": -6.0, "upper_mark_eV": -0.6}, "La 4f": {"electrons_per_atom": 0.2, "centre_eV": -1.4, "lower_mark_eV": -3.3, "upper_mark_eV": -0.3}, "Ru 4d": {"electrons_per_atom": 7.5, "centre_eV": -1.73, "lower_mark_eV": -3.2, "upper_mark_eV": -0.7}, "Ga 4s": {"electrons_per_atom": 1.1, "centre_eV": -6.52, "lower_mark_eV": -7.7, "upper_mark_eV": -3.4}, "Ga 4p": {"electrons_per_atom": 1.9, "centre_eV": -2.65, "lower_mark_eV": -8.0, "upper_mark_eV": -0.7}}, "states_at_the_fermi_level_per_eV_per_atom": 0.56, "mean_states_per_eV_per_atom_in_ranges_from_the_fermi_level": {"−1.5 to 0 eV": 1.06, "−0.3 to 0 eV": 0.61, "0 to 0.3 eV": 0.53, "0 to 1.5 eV": 0.63}, "shares_at_the_fermi_level_percent": {"Ru 4d": 37, "La 5d": 27, "Ga 4p": 19, "La 4f": 4, "Ga 4s": 3, "the rest": 9}, "states_at_the_fermi_level_per_eV_per_atom_of_its_element": {"La 5d": 0.45, "La 4f": 0.075, "Ru 4d": 0.61, "Ga 4s": 0.056, "Ga 4p": 0.32}}, "structure": {"cell": {"a": 7.329, "b": 4.066, "c": 8.273}, "sites": [["La", "4c", 0.0236, 0.25, 0.1917], ["Ru", "4c", 0.2785, 0.25, 0.8738], ["Ga", "4c", 0.15, 0.25, 0.5603]], "relaxed_in": "r²SCAN", "starting_structure": "a guess, made by putting other elements into a known structure and scaling its cell"}, "ground_state": {"method": "r²SCAN", "program": "our DFT code", "energy_above_hull_meV_per_atom": 99, "magnetic_order": "none"}, "notes_on_the_results": {"notes": ["Within 1.5 eV of the Fermi level the density of states, per eV and atom and averaged over about 0.1 eV, is highest (1.90) at −1.25 eV. It stays above half of that from −2.73 to −0.88 eV, which reaches beyond those 1.5 eV. Within 1.5 eV of the Fermi level it is lowest (0.51) at +0.20 eV.", "The remaining notes are on the crystal's structure and ground state.", "The crystal lies 99 meV per atom above another structure of this formula, one built by analogy with a form of LaScGa, in space group P4/nmm."]}, "run_times": {"this_property": ["Our DFT code, r²SCAN single point with density of states (12 atoms, 225 k-points, 1,152-point k-mesh for the density of states): 42 s on 16 vCPUs (Intel Xeon)."]}}